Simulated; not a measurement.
{"series": "Pairs of Li on a site of Be with a defect on a site of Be in wurtzite BeO, at the charge +1", "what_changes": "the partner", "about": "These values are gathered from the members' own records, and the series may have further members that aren't given here. A pair of members is compared in the methods that have both. The methods disagree on it if two put it in opposite orders, each by more than any stated margin, and it's otherwise too close to tell if one is within that margin. Signs are counted likewise. A percentage is null where the mean size is within the margin. Agreement between methods doesn't show that they're right.", "quantities": [{"quantity": "the relaxation volume with the Fermi level tied to the conduction band's edge, in Å³", "methods_and_checks": ["Plane-wave PAW DFT, from supercells' stresses, with each method on its own lattice. Against measurements, and as a share of their mean size, HSE06 missed the volumes of 12 dopants in Si, Ge, GaAs and diamond by 20% on average, the pressure shifts of 16 levels in Si, Ge, GaAs and InP by 19%, and the traceless dipoles of 6 defects in Si and diamond by 26%, with every clear sign right. Most of those levels' shifts are largely the band's own. No other host was checked, and so no oxide or nitride."], "members": [{"member": "B on a site of Be", "HSE06": 10.9, "DD-r²SCAN": 11.1, "HSEsol": 10.6}, {"member": "Li on a site of Be", "HSE06": 20.2, "DD-r²SCAN": 20.1, "HSEsol": 19.5}], "agreement": {"margin": 0.7, "all methods": {"on_each_member's_sign": {"agree": 2, "disagree": 0}, "on_each_pair's_order": {"agree": 1, "disagree": 0}}, "DD-r²SCAN against HSE06": {"on_each_member's_sign": {"agree": 2, "disagree": 0}, "on_each_pair's_order": {"agree": 1, "disagree": 0}, "mean_difference": 0.05, "mean_absolute_difference_as_percent_of_the_mean_size": 1.0, "mean_absolute_difference_in_changes_between_members_as_percent_of_their_mean_size": 3.2}, "HSEsol against HSE06": {"on_each_member's_sign": {"agree": 2, "disagree": 0}, "on_each_pair's_order": {"agree": 1, "disagree": 0}, "mean_difference": -0.5, "mean_absolute_difference_as_percent_of_the_mean_size": 3.2, "mean_absolute_difference_in_changes_between_members_as_percent_of_their_mean_size": 4.3}}}]}